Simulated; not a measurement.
{"formula": "PtSiS", "space_group": "P2_13", "property": "elastic stiffness", "method": {"name": "r²SCAN, from the stresses under strains of about 1% with the atoms relaxed, at 0 K", "program": "dft", "known_error": "In our tests of r²SCAN on semiconductors and insulators without moments, the bulk modulus was typically 6% from the measured one (167 crystals), and the shear modulus 4%, mostly too high (57)."}, "notes": ["The constants are the independent ones, in Voigt's notation.", "The first three moduli are a polycrystal's, as Hill's means of Reuss's and Voigt's bounds, and they give the sound speeds and the Debye temperature. The hydrostatic bulk modulus is a single crystal's, in the limit of zero pressure. The minimum conductivity is Cahill's estimate of what vibrations alone would carry in the same solid fully disordered, at high temperature, and isn't the crystal's.", "An elastically stable crystal can still have unstable vibrations.", "The values leave out spin–orbit coupling.", "The remaining notes are on the crystal's structure and ground state.", "The gap in r²SCAN is typically 20 to 30% too narrow, by our tests."], "values": {"bulk_modulus_GPa": 159, "shear_modulus_GPa": 92.4, "young_modulus_GPa": 232, "poisson_ratio": 0.26, "elastically_stable": true, "elastic_constants_GPa": {"C11": 327, "C12": 75.6, "C44": 75.1}, "density_g_per_cm3": 8.65, "hydrostatic_bulk_modulus_GPa": 159, "bulk_modulus_bounds_GPa": [159, 159], "shear_modulus_bounds_GPa": [89.5, 95.3], "universal_anisotropy_index": 0.32, "bulk_over_shear_modulus": 1.72, "young_moduli_along_x_y_z_GPa": [298, 298, 298], "linear_compressibilities_along_x_y_z_per_TPa": [2.09, 2.09, 2.09], "longitudinal_sound_speed_km_per_s": 5.71, "transverse_sound_speed_km_per_s": 3.27, "mean_sound_speed_km_per_s": 3.63, "debye_temperature_K": 426, "minimum_lattice_thermal_conductivity_W_per_m_K": 1.1}, "structure": {"cell": {"a": 5.808}, "sites": [["Pt", "4a", 0.2597, 0.2597, 0.2597], ["Si", "4a", 0.8574, 0.8574, 0.8574], ["S", "4a", 0.6374, 0.6374, 0.6374]], "relaxed_in": "r²SCAN", "starting_structure": "a guess, made by putting other elements into another crystal's structure, and relaxing or resizing it with learned potentials"}, "ground_state": {"method": "r²SCAN", "program": "dft", "energy_above_hull_meV_per_atom": 36, "magnetic_order": "none"}, "notes_on_the_results": {"notes": ["The remaining notes are on the crystal's structure and ground state.", "The crystal lies 36 meV per atom above another structure of this formula, one built by analogy with a form of PtGeS, in space group Pca2_1."]}, "run_times": {"this_property": ["r²SCAN relaxation in a fixed cell for the elastic constants, 2 runs (12 atoms, 5×5×5 k-mesh, 4 steps): 7 to 25 s each on 16 vCPUs."]}}